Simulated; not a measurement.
{"formula": "Sc7RhCl12", "space_group": "R-3", "property": "orbital make-up of the electronic states", "method": {"name": "r²SCAN, with Löwdin's projections of the states", "program": "our DFT code", "known_error": "In our tests on 61 crystals, our DFT code and VASP agreed within 0.05 eV on a centre and 1 point on a share nine times in ten, but another choice of orbitals often changes a share by 10 to 60% of itself, and typically moves a centre by 0.1 eV, or by 0.3 for an early metal's d and 0.7 for a metal's p."}, "notes": ["Our DFT code projects the states on free atoms' orbitals, made orthogonal by Löwdin's method, and our own script averages over energy, so counts and shares are approximate.", "A shell's centre is the mean energy of the middle 80% of its filled states, over all its element's atoms, and its marks are the means around their 10% and 90% points. Its count includes its share of the bonds, so a formally empty shell has one too.", "Energies are from the Fermi level, and states are counted down to −12 eV, or −17 for Sc 3d and Cl 3p. A shell may have gaps between its marks, so its centre is a mean and needn't be a level. Weight in a distant band can pull a mark far out, and the centre too.", "Densities of states are of both spins, and are converged to about 5%, except beside narrow peaks and in dips. Those at the Fermi level are averaged over about 0.1 eV, so beside a steep edge they take in its tail.", "The rest of the states lies in shells that aren't named, such as most elements' outer s, or in no orbital, as between the atoms. Most metals' empty p shells aren't projected on, so their neighbours' counts and shares take in part of that weight.", "The d shell of Sc is wide enough to take in part of the neighbours' states, so its weight in the filled states and at the Fermi level can be too high.", "The remaining notes are on the crystal's structure and ground state.", "Without a U, r²SCAN can turn an insulating oxide or halide with moments into a metal.", "r²SCAN can give a metal moments that are too large, or that the real one lacks, and can choose the wrong order."], "caution": "The crystal's structure or ground state is in some doubt; see the notes after the results.", "values": {"filled_shells": {"Sc 3d": {"electrons_per_atom": 1.6, "centre_eV": -3.07, "lower_mark_eV": -6.6, "upper_mark_eV": -0.2}, "Rh 4d": {"electrons_per_atom": 8.2, "centre_eV": -3.4, "lower_mark_eV": -3.7, "upper_mark_eV": -3.3}, "Cl 3p": {"electrons_per_atom": 5.5, "centre_eV": -5.93, "lower_mark_eV": -7.0, "upper_mark_eV": -4.9}}, "states_at_the_fermi_level_per_eV_per_atom": 0.18, "mean_states_per_eV_per_atom_in_ranges_from_the_fermi_level": {"−1.5 to 0 eV": 0.2, "−0.3 to 0 eV": 0.48, "0 to 0.3 eV": 0.17, "0 to 1.5 eV": 0.63}, "shares_at_the_fermi_level_percent": {"Sc 3d": 84, "Cl 3p": 6, "Rh 4d": 1, "the rest": 9}, "states_at_the_fermi_level_per_eV_per_atom_of_its_element": {"Sc 3d": 0.44, "Rh 4d": 0.019, "Cl 3p": 0.02}}, "structure": {"cell": {"a": 13.388, "c": 9.138}, "sites": [["Sc", "3a", 0, 0, 0], ["Sc", "18f", 0.0447, 0.1702, 0.3442], ["Rh", "3b", 0, 0, 0.5], ["Cl", "18f", 0.0236, 0.5845, 0.1579], ["Cl", "18f", 0.048, 0.1747, 0.8371]], "relaxed_in": "r²SCAN", "starting_structure": "a guess, made by putting other elements into another crystal's structure, and relaxing or resizing it with learned potentials"}, "ground_state": {"method": "r²SCAN", "program": "our DFT code", "energy_above_hull_meV_per_atom": 15, "magnetic_order": "ferrimagnetic", "kind_of_order_is_decided_in_this_method": false}, "notes_on_the_results": {"notes": ["Within 1.5 eV of the Fermi level the density of states, per eV and atom and averaged over about 0.1 eV, is highest (1.44) at +1.40 eV. Unaveraged, it is under 0.002, as in a gap or a very light band, from about −2.32 to −0.73 eV.", "The remaining notes are on the crystal's structure and ground state.", "The magnetic order is undecided, since the lowest states are too close to rank with confidence.", "A distortion to a lower symmetry strains the crystal by up to 0.7% and shifts atoms by up to 0.06 Å, which is averaged out in the structure that is given."]}, "run_times": {"this_property": ["Our DFT code, r²SCAN single point with density of states (40 atoms, 75 k-points, 360-point k-mesh for the density of states, spin-polarised): 19 min on 16 vCPUs (Intel Xeon)."]}}